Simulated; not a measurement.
{"property": "energy of slip along a plane", "host": "Os", "host_structure": "hcp", "slip": "slip by 1/3[-1 2 -1 0] on (1 0 -1 0)", "condition": "−3% of normal strain", "series": ["The slip by 1/3[-1 2 -1 0] on (1 0 -1 0) in hcp Os, by normal strain"], "definition": "It's the generalised stacking-fault energy: the excess over the perfect crystal, for each unit of area, as the crystal above a plane slips on that below. Its highest value is the unstable fault energy, and isn't a dislocation's Peierls barrier. On the straight path the atoms and the cell relax only along the normal. Its second half mirrors its first. On the free path they also relax sideways, at right angles to the vector. No atom relaxes along the vector, and the plane keeps its smallest cell, so a lower route may exist. The strain lies along the normal, with the plane's lattice held. Every functional's energy is at r²SCAN's constant normal stress, and counts the work done against that, which is most of the strain's effect, so their agreement on it says little.", "method": "r²SCAN in our DFT code, with plane waves and PAW, in a leaning periodic cell of 20 atoms with no vacuum, and one slip plane in its 23 Å. The learned potential PET-MAD mapped 121 shifts, up to 1.0 Å to either side of the straight path, in the unstrained neutral crystal. Its lowest route gave the free path's starts. The plane waves faded out smoothly about a cutoff of 540 eV, with Gaussian smearing of 0.2 eV, and energies are taken to zero width. It was relaxed on 17×11×2 k-points, and its energy is on 31×20×4. Our DFT code's search for lower electronic states ran on each final structure, and included magnetic ones. PBEsol, RPBE and LDA repeated the highest points as single points on r²SCAN's structures, at 330, 330 and 330 eV. The structures were scaled by 0.997 for PBEsol, 1.010 for RPBE and 0.992 for LDA, which brings the pure host to that functional's own volume. As one of a random few per cent, r²SCAN's single points were repeated in VASP 6.6.1, at 520 eV and from our DFT code's moments, on the coarser mesh and with our DFT code's change to the finer one added. There is no spin–orbit coupling, and no vibration or temperature. Neighbours are listed out to 3.26 Å, or to 1.22 times the nearest one's distance if that is more.", "known_errors": "The energy of slip hasn't been checked against measurements. Cells half as long again moved six curves' tops by 0.3% on average. A search on a wider grid, with about four times the points, found no lower unbroken path for any of 20 curves drawn at random. The effect of strain or of carriers hasn't been checked against measurements.", "geometry_r2SCAN": {"vector_in_the_printed_cells_ang": [-2.738, 0.0, 0.0], "its_length_ang": 2.738, "gap_between_the_atomic_planes_ang": 1.543}, "straight_path": {"highest_energy_mJ_per_m2": {"r2SCAN": 2127, "PBEsol": 2156, "RPBE": 1992, "LDA": 2185, "r2SCAN in VASP": 2131}, "agreement": "The methods agree on the sign. They span 193, or 9% of their mean size.", "its_share_of_the_vector": 0.45, "steepest_slope_r2SCAN_GPa": 30.54, "curve_r2SCAN": {"share_of_the_vector": [0.1, 0.2, 0.3, 0.4, 0.45, 0.5], "energy_mJ_per_m2": [392, 1194, 1857, 2111, 2127, 2125], "restoring_stress_GPa": [25.62, 29.29, 16.9, 3.02, -0.04, 0.0], "expansion_along_the_normal_ang": [0.03, 0.09, 0.15, 0.2, 0.21, 0.21], "shortest_distance_across_the_plane_ang": ["Os–Os 2.58", "Os–Os 2.56", "Os–Os 2.55", "Os–Os 2.53", "Os–Os 2.53", "Os–Os 2.52"]}, "at_the_highest_point_r2SCAN": {"on_the_coarser_mesh_mJ_per_m2": 2113, "nearest_inequivalent_atoms": [{"element": "Os", "height_ang": -5.47, "neighbours_ang": "2 Os at 2.654, 4 Os at 2.669, 2 Os at 2.679, 2 Os at 2.693, 2 Os at 2.738", "bader_charge_e": 0.0}, {"element": "Os", "height_ang": -3.93, "neighbours_ang": "2 Os at 2.619, 2 Os at 2.654, 4 Os at 2.672, 2 Os at 2.685, 2 Os at 2.738", "bader_charge_e": 0.0}, {"element": "Os", "height_ang": -3.15, "neighbours_ang": "2 Os at 2.604, 4 Os at 2.672, 2 Os at 2.693, 2 Os at 2.701, 2 Os at 2.738", "bader_charge_e": 0.01}, {"element": "Os", "height_ang": -1.7, "neighbours_ang": "1 Os at 2.526, 2 Os at 2.604, 2 Os at 2.619, 4 Os at 2.701, 2 Os at 2.738", "bader_charge_e": 0.0}, {"element": "Os", "height_ang": -0.83, "neighbours_ang": "1 Os at 2.526, 6 Os at 2.701, 2 Os at 2.738, 2 Os at 2.984, 2 Os at 3.107", "bader_charge_e": 0.0}], "cell_ang": [[2.738, 0.0, 0.0], [0.0, 4.318, 0.0], [-1.232, 0.0, 23.207]], "atoms_ang": ["Os 0.000 3.238 0.738", "Os 1.369 1.079 1.495", "Os 1.369 3.238 3.038", "Os 0.000 1.079 3.794", "Os 0.000 3.238 5.330", "Os 1.369 1.079 6.096", "Os 1.369 3.238 7.640", "Os 0.000 1.079 8.416", "Os 0.000 3.238 9.873", "Os 1.369 1.079 10.744", "Os 0.137 3.238 12.395", "Os 1.506 1.079 13.266", "Os 1.506 3.238 14.723", "Os 0.137 1.079 15.499", "Os 0.137 3.238 17.042", "Os 1.506 1.079 17.808", "Os 1.506 3.238 19.344", "Os 0.137 1.079 20.100", "Os 0.137 3.238 21.644", "Os 1.506 1.079 22.401"]}}, "free_path": {"highest_energy_mJ_per_m2": {"r2SCAN": 1964, "PBEsol": 2011, "RPBE": 1839, "LDA": 2033, "r2SCAN in VASP": 1967}, "agreement": "The methods agree on the sign. They span 194, or 10% of their mean size.", "its_share_of_the_vector": 0.34, "curve_r2SCAN": {"share_of_the_vector": [0.1, 0.2, 0.3, 0.34, 0.4, 0.5, 0.6, 0.7, 0.8, 0.9], "energy_mJ_per_m2": [392, 1194, 1857, 1964, 1803, 1612, 1803, 1857, 1194, 392], "restoring_stress_GPa": [25.61, 29.29, 16.88, -5.76, -11.45, 0.0, 11.45, -16.88, -29.29, -25.61], "expansion_along_the_normal_ang": [0.03, 0.09, 0.15, 0.16, 0.15, 0.15, 0.15, 0.15, 0.09, 0.03], "move_to_the_side_ang": [0.0, 0.0, 0.0, -0.51, -0.67, -0.74, -0.67, 0.0, 0.0, 0.0], "shortest_distance_across_the_plane_ang": ["Os–Os 2.58", "Os–Os 2.56", "Os–Os 2.55", "Os–Os 2.56", "Os–Os 2.53", "Os–Os 2.59", "Os–Os 2.53", "Os–Os 2.55", "Os–Os 2.56", "Os–Os 2.58"]}, "at_the_highest_point_r2SCAN": {"on_the_coarser_mesh_mJ_per_m2": 1947, "nearest_inequivalent_atoms": [{"element": "Os", "height_ang": -5.45, "neighbours_ang": "6 Os at 2.666, 2 Os at 2.673, 2 Os at 2.687, 2 Os at 2.738", "bader_charge_e": -0.01}, {"element": "Os", "height_ang": -3.89, "neighbours_ang": "2 Os at 2.634, 4 Os at 2.662, 2 Os at 2.667, 2 Os at 2.693, 2 Os at 2.738", "bader_charge_e": 0.0}, {"element": "Os", "height_ang": -3.14, "neighbours_ang": "2 Os at 2.628, 4 Os at 2.662, 2 Os at 2.667, 2 Os at 2.687, 2 Os at 2.738", "bader_charge_e": 0.0}, {"element": "Os", "height_ang": -1.64, "neighbours_ang": "1 Os at 2.591, 2 Os at 2.628, 2 Os at 2.634, 2 Os at 2.671, 2 Os at 2.676, 2 Os at 2.738", "bader_charge_e": 0.01}, {"element": "Os", "height_ang": -0.86, "neighbours_ang": "1 Os at 2.561, 1 Os at 2.591, 2 Os at 2.662, 2 Os at 2.671, 2 Os at 2.676, 2 Os at 2.738, 1 Os at 2.993", "bader_charge_e": 0.0}], "cell_ang": [[2.738, 0.0, 0.0], [0.0, 4.318, 0.0], [-0.931, 0.505, 23.159]], "atoms_ang": ["Os 0.000 3.118 0.737", "Os 1.369 0.959 1.494", "Os 1.369 3.118 3.039", "Os 0.000 0.960 3.795", "Os 0.000 3.118 5.332", "Os 1.369 0.960 6.090", "Os 1.369 3.120 7.651", "Os 0.000 0.957 8.402", "Os 0.000 3.115 9.902", "Os 1.369 0.960 10.685", "Os 0.438 3.623 12.405", "Os 1.807 1.467 13.188", "Os 1.807 3.626 14.688", "Os 0.438 1.463 15.438", "Os 0.438 3.623 16.999", "Os 1.807 1.465 17.758", "Os 1.807 3.623 19.295", "Os 0.438 1.465 20.051", "Os 0.438 3.624 21.596", "Os 1.807 1.465 22.352"]}}, "perfect_crystal_r2SCAN": {"space_group": "P6_3/mmc (194)", "unstrained_cell_to_which_the_indices_refer": {"a_ang": 2.738, "b_ang": 2.738, "c_ang": 4.318, "alpha": 90.0, "beta": 90.0, "gamma": 120.0}, "bulk_modulus_at_fixed_shape_and_sites_GPa": 427, "stress_xx_yy_zz_GPa_tension_positive": [-8.2, -7.4, -26.5], "atoms": [{"element": "Os", "neighbours_ang": "2 Os at 2.653, 4 Os at 2.666, 4 Os at 2.677, 2 Os at 2.738", "bader_charge_e": 0.0}]}, "run_times": ["r²SCAN relaxation of the perfect crystal, in our DFT code (2 atoms): 24 s on 8 vCPUs (AMD EPYC).", "a search of paths of slip on the learned potential PET-MAD (10 atoms): 45 s on 16 vCPUs (AMD EPYC).", "r²SCAN single points of the perfect crystal, in our DFT code (20 atoms): 552 s on 8 vCPUs (Intel Xeon).", "r²SCAN relaxations and single points along a slip, in our DFT code, 2 runs (20 atoms): 835 to 4,092 s each on 16 vCPUs (AMD EPYC 9755).", "r²SCAN relaxations and single points along a slip, in our DFT code, in which at least one calculation stopped for want of memory, 3 runs (20 atoms): 1,778 to 15,540 s each on 16 vCPUs (AMD EPYC 9755, Intel Xeon).", "PBEsol search for the perfect crystal's volume, in our DFT code (2 atoms): 12 s on 8 vCPUs (AMD EPYC).", "PBEsol single points on r²SCAN's structures, in our DFT code (20 atoms): 667 s on 16 vCPUs (AMD EPYC).", "RPBE search for the perfect crystal's volume, in our DFT code (2 atoms): 15 s on 8 vCPUs (AMD EPYC).", "RPBE single points on r²SCAN's structures, in our DFT code (20 atoms): 31 s on one H100.", "LDA search for the perfect crystal's volume, in our DFT code (2 atoms): 12 s on 8 vCPUs (AMD EPYC).", "LDA single points on r²SCAN's structures, in our DFT code (20 atoms): 30 s on one H100."]}